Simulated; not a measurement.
{"material": "P-3m1 NiTe₂(0001) on Fm-3m Rb₂PtCl₆(111)", "family": "metals on semiconductors and insulators", "design": {"substrate": "Rb2PtCl6", "film": "NiTe2", "fit": 1}, "method": "One abrupt interface between two stoichiometric slabs in vacuum, at 0 K, with the film strained to the substrate. Indices are on the axes of each space group's standard setting. Each crystal was relaxed beforehand in r²SCAN+rVV10 in VASP. The learned potential PET-MAD ranked its faces and endings, and with D3 chose the arrangement, and but for magnetic metals and some other magnets set the film's thinning and inner displacements and each slab's far face, which DFT holds as they are. r²SCAN+rVV10 in our DFT code (PAW, 480 eV, dipole correction) relaxed up to 6 Å on each side of the interface, and the same atoms of each slab alone, for up to three pairs of endings. The values are those of the pair with the highest work of separation less the cost of its two cuts, which is the potential's less what the bare slabs gain in DFT. Band edges are those of the unstrained bulk crystals in HSE06, plus any spin–orbit shift from r²SCAN in VASP, lined up by the atoms' potentials in each slab's middle, and followed to the interface along any field there.", "check_against_measurements": {"summary": "The barriers were compared with published measurements on 249 pairs, whatever face was measured and with a pair's two barriers related by its measured gap, and were 0.45 eV off for electrons and 0.53 for holes (root mean square), with the largest misses on wide gaps. Their differences between two substrates under one metal beat predicting none, though for electrons only narrowly without the gaps of over 5 eV, but those between two metals on one substrate didn't: they were 0.44 eV off against 0.38, though 70% of those measured at 0.2 eV or more had the right sign. The works were compared with those of 62 pairs, mostly from liquid drops on ceramics or glass and then raised by 28% (the median by which the solid metals' calculated surface energies exceed their liquids' measured surface tensions), and were 0.76 J/m² too high on average, most of all on nitrides, SiC and diamond, and their differences were worse than predicting none (1.04 against 0.54 J/m²). The dipole is unchecked. Where two metals' barriers were calculated to differ by 0.65 eV or more, the measured difference was typically a third of that, so a ranking of metals is the calculation's, and may not hold in real contacts. The 25 electron barriers that were calculated at 0.6 eV or less, with 1.5 eV or more for holes, were 0.5 eV too low on average. About a fifth of the library was added after this comparison: most of its magnets, ordered alloys and semimetals, every crystal of over 24 atoms, and those with Pr, Nd or a noble gas. Eleven electron barriers with those metals, seven of them Cr's, were then 0.77 eV off, or 0.43 without Cr on BN, which was 2.2 eV too low. Three more were stopped unfinished.", "properties": {"electron barrier": {"bar": "missed, with an error in a change of substrate of 0.63 eV, against a bar of 0.40 and 1.31 for predicting no change", "least_change_taken_as_resolved": "0.65 eV"}, "hole barrier": {"bar": "missed, with an error in a change of substrate of 0.80 eV, against a bar of 0.40 and 1.71 for predicting no change", "least_change_taken_as_resolved": "0.8 eV"}}, "failed": {"a barrier's change between two metals on one substrate": "an error of 0.44 eV, against a bar of 0.40 and 0.38 for predicting no change", "work of separation": "an error in a change of 1.04 J/m², against a bar of 0.45 and 0.54 for predicting no change"}}, "known_limit": "Against measurements of liquid metals on crystals with a gap, this method's works of separation did worse than predicting no change. They are those of ideal, clean faces, and can be many times the measured ones, above all on diamond, SiC and nitrides. Our DFT code often warns that a k-mesh, which is shifted off Γ, lacks the crystal's symmetry. For 107 bulk crystals with that warning, the HSE06 gaps were within 0.1 eV of VASP's. Its effect on the slabs is untested.", "warnings": ["Nothing tests how far the two crystals would react in time, or whether this interface could be grown. Other faces, endings or oxygen contents can give very different values."], "caution": "Some of these results are doubtful; see the notes after them.", "substrate": {"formula": "Rb2PtCl6", "space_group": "Fm-3m", "lattice_lengths_A": [9.836, 9.836, 9.836], "face": "(111)", "cells_in_the_ending": 1, "outer_planes_before_relaxing": "RbCl₃, Pt at 1.4 Å, RbCl₃ at 2.8 Å", "on_the_relaxed_bare_face": "each element's outermost atom lies at a depth of 0.0 Å for Cl, 0.1 Å for Rb and 1.3 Å for Pt", "hse06_gap_eV": 3.02, "r2scan_rvv10_gap_without_spin_orbit_coupling_eV": 2.03, "spin_orbit_coupling_included": true, "bare_ionisation_energy_eV": 7.38, "bare_electron_affinity_eV": 4.36}, "film": {"formula": "NiTe2", "space_group": "P-3m1", "lattice_lengths_A": [3.849, 3.849, 5.288], "face": "(0001)", "cells_in_the_ending": 1, "outer_planes_before_relaxing": "Te, Ni at 1.3 Å, Te at 2.6 Å", "on_the_relaxed_bare_face": "each element's outermost atom lies at a depth of 0.0 Å for Te and 1.2 Å for Ni", "note": "The lattice lengths are the unstrained crystal's, and the bare levels the strained film's.", "bare_work_function_eV": 4.72}, "fit": "3 cells of NiTe₂(0001) on 1 of Rb₂PtCl₆(111), with [01-10] along [10-1], in 41.9 Å² and 63 atoms; the film is strained by +4.3% and +4.3% in the plane and −5.9% along its normal", "values": {"electron_barrier_eV": 0.5, "hole_barrier_eV": 2.51, "work_of_separation_J_per_m2": 0.27, "shortest_distance_across_A": 3.56, "interface_dipole_eV": -0.14}, "standard_errors": {"electron_barrier_eV": 0.2, "hole_barrier_eV": 0.2, "interface_dipole_eV": 0.2}, "definitions": {"electron_barrier_eV": "The substrate's conduction edge less the Fermi level.", "hole_barrier_eV": "The Fermi level less the substrate's valence edge.", "work_of_separation_J_per_m2": "The energy to part the interface into two relaxed slabs, with the film still strained.", "shortest_distance_across_A": "The shortest distance between an atom of the substrate and one of the film.", "interface_dipole_eV": "How far joining raises the film's levels against the substrate's, from where a common vacuum level puts them.", "standard_errors": "Rough allowances for tied endings, a field in a slab, charge in r²SCAN's bands or a semimetal's gap on the k-mesh. They aren't statistical, and leave out the method's own error."}, "search": ["the learned potential PET-MAD, with D3's dispersion, relaxed 32 placings, and has a work of separation of 0.31 J/m² for this one", "Rb₂PtCl₆ ends, before relaxing and in one cell of its face, in RbCl₃, Pt at 1.4 Å, RbCl₃ at 2.8 Å", "NiTe₂ ends, before relaxing and in one cell of its face, in Te, Ni at 1.3 Å, Te at 2.6 Å"], "other_endings": [], "bonding": "shortest distance across 3.56 Å (Te–Rb, the film's atom first); contacts within 1.17 times their covalent radii and 0.7 Å of both atoms' shortest: Te–Rb 2.4 per nm² at 3.56 Å", "structure": {"cell_A": [[6.955, 0.0, 0.0], [-3.477, 6.023, 0.0], [0.0, 0.0, 50.4]], "symbols": "Rb Cl Cl Cl Pt Cl Cl Cl Rb Rb Cl Cl Cl Pt Cl Cl Cl Rb Rb Cl Cl Cl Pt Cl Cl Cl Rb Rb Cl Cl Cl Pt Cl Cl Cl Rb Te Ni Te Te Ni Te Te Ni Te Te Ni Te Te Ni Te Te Ni Te Te Ni Te Te Ni Te Te Ni Te", "substrate_atoms": 36, "positions_from_the_learned_potential_A": [[0.01, 4.01, 7.54], [5.3, 0.96, 7.43], [3.48, 4.11, 7.43], [1.66, 0.96, 7.43], [0.0, 0.0, 8.77], [-1.83, 5.08, 10.14], [0.0, 1.9, 10.14], [1.84, 5.07, 10.14], [3.48, 2.01, 10.24], [0.0, 0.0, 13.08], [1.83, 2.96, 13.16], [3.48, 0.1, 13.16], [5.13, 2.96, 13.16], [3.48, 2.01, 14.5], [5.13, 1.06, 15.85], [3.48, 3.91, 15.85], [1.83, 1.06, 15.85], [-0.0, 4.02, 15.92], [3.48, 2.01, 18.76], [-1.65, 4.97, 18.84], [0.0, 2.11, 18.84], [1.65, 4.97, 18.84], [-0.0, 4.02, 20.18], [1.65, 3.06, 21.53], [-0.0, 5.92, 21.53], [-1.65, 3.06, 21.53], [0.0, 0.0, 21.6], [-0.0, 4.02, 24.39], [5.32, 0.93, 24.55], [3.48, 4.15, 24.55], [1.61, 0.95, 24.56], [6.95, 0.0, 25.95], [-1.82, 5.08, 27.31], [-0.03, 1.92, 27.31], [1.82, 5.05, 27.31], [3.47, 2.01, 26.95], [-1.16, 6.02, 42.97], [1.15, 6.02, 41.73], [-0.0, 4.02, 40.52], [-1.17, 6.02, 37.94], [4.63, 0.0, 36.71], [-0.01, 4.01, 35.48], [-1.18, 6.0, 32.88], [1.15, 6.01, 31.68], [-0.01, 4.01, 30.44], [5.79, 2.01, 42.97], [1.15, 2.01, 41.73], [6.95, 0.0, 40.52], [5.79, 2.01, 37.94], [1.15, 2.01, 36.71], [3.47, 6.02, 35.48], [5.8, 2.0, 32.88], [1.14, 2.0, 31.68], [3.47, 6.01, 30.45], [2.31, 4.01, 42.97], [4.63, 4.01, 41.73], [3.47, 2.01, 40.52], [2.31, 4.01, 37.94], [4.63, 4.02, 36.71], [3.47, 2.01, 35.48], [2.3, 4.02, 32.88], [4.63, 4.01, 31.68], [3.47, 2.0, 30.49]], "relaxed_positions_A": [[0.01, 4.01, 7.54], [5.3, 0.96, 7.43], [3.48, 4.11, 7.43], [1.66, 0.96, 7.43], [0.0, 0.0, 8.77], [-1.83, 5.08, 10.14], [0.0, 1.9, 10.14], [1.84, 5.07, 10.14], [3.48, 2.01, 10.24], [0.0, 0.0, 13.08], [1.83, 2.96, 13.16], [3.48, 0.1, 13.16], [5.13, 2.96, 13.16], [3.48, 2.01, 14.5], [5.13, 1.06, 15.85], [3.48, 3.91, 15.85], [1.83, 1.06, 15.85], [0.0, 4.02, 15.92], [3.48, 2.01, 18.76], [-1.65, 4.97, 18.84], [0.0, 2.11, 18.84], [1.65, 4.97, 18.84], [0.0, 4.02, 20.18], [1.65, 3.06, 21.53], [0.0, 5.92, 21.53], [-1.65, 3.06, 21.53], [0.0, 0.0, 21.6], [-0.0, 4.02, 24.44], [5.31, 0.94, 24.5], [3.48, 4.14, 24.5], [1.62, 0.95, 24.5], [6.95, 0.0, 25.9], [-1.82, 5.08, 27.25], [-0.02, 1.92, 27.25], [1.82, 5.06, 27.25], [3.47, 2.01, 26.93], [-1.19, 5.97, 42.99], [1.13, 5.97, 41.75], [-0.03, 3.97, 40.54], [-1.19, 5.97, 37.95], [4.6, -0.05, 36.73], [-0.04, 3.96, 35.5], [-1.17, 6.02, 32.93], [1.15, 6.02, 31.69], [-0.01, 4.01, 30.42], [5.76, 1.96, 42.99], [1.13, 1.96, 41.75], [6.92, -0.05, 40.54], [5.76, 1.96, 37.95], [1.12, 1.96, 36.73], [3.44, 5.97, 35.5], [5.81, 2.01, 32.93], [1.15, 2.01, 31.69], [3.47, 6.02, 30.48], [2.29, 3.96, 42.99], [4.6, 3.96, 41.75], [3.45, 1.96, 40.54], [2.28, 3.96, 37.95], [4.6, 3.97, 36.73], [3.44, 1.96, 35.5], [2.31, 4.04, 32.93], [4.63, 4.02, 31.69], [3.47, 2.0, 30.49]], "largest_force_eV_per_A": 0.015}, "notes_on_the_results": {"warnings": ["The Fermi level has reached r²SCAN's own conduction band, whose carriers hold it back, so the barriers are less sure. The edges are read just behind the relaxed atoms."]}, "run_times": ["structure search with the learned potential PET-MAD and D3 (63 atoms): 150 s on 16 vCPUs (AMD EPYC).", "r²SCAN+rVV10 potentials and edges of a bulk crystal in our DFT code (9 atoms): 17 s on 16 vCPUs (Intel Xeon).", "HSE06 band edges of a bulk crystal in our DFT code (9 atoms): 9 s on 16 vCPUs (AMD EPYC).", "r²SCAN+rVV10 relaxation of a slab in our DFT code, 3 runs (27 to 63 atoms): 42 to 266 s each on 16 vCPUs (AMD EPYC).", "r²SCAN+rVV10 single point of a slab in our DFT code, 3 runs (27 to 63 atoms): 50 to 208 s each on 16 vCPUs (AMD EPYC)."]}